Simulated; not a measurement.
{"formula": "Ru4Al13", "space_group": "C2/m", "property": "Bader charges", "method": {"name": "r²SCAN, with Bader's analysis of the density", "program": "our DFT code", "known_error": "In our tests on over 100 crystals, our DFT code's and VASP's mean charges of an element differed by 0.01 e in the median, and by about 0.3 e at most, in perchlorates, where our DFT code's match a calculation with all the electrons."}, "notes": ["Sites are numbered by element in the order of the structure's list, and are given only where an element's atoms differ by 0.05 e or more.", "A Bader charge is not an oxidation state: in a salt it's usually smaller, and in an alloy it also counts how the atoms share the space.", "Our own script averages the atoms' charges, and gives any maximum of the density on a bond between two like atoms of a non-metal or metalloid to those atoms.", "Electrons between the atoms, as in an electride, count as an atom's unless the density has a maximum there.", "The remaining notes are on the crystal's structure and ground state.", "A crystal with this formula and space group has been made, but this one began from another, predicted structure, and needn't have the same arrangement of atoms."], "structure": {"cell": {"a": 17.539, "b": 4.177, "c": 7.837, "beta": 116.2}, "sites": [["Ru", "4i", 0.205, 0, 0.7082], ["Ru", "4i", 0.4896, 0, 0.192], ["Al", "2a", 0, 0, 0], ["Al", "4i", 0.0868, 0, 0.7947], ["Al", "4i", 0.0895, 0, 0.3657], ["Al", "4i", 0.2424, 0, 0.3827], ["Al", "4i", 0.2966, 0, 0.0812], ["Al", "4i", 0.3701, 0, 0.839], ["Al", "4i", 0.4149, 0, 0.4334]], "relaxed_in": "r²SCAN", "starting_structure": "a guess, made by putting other elements into another crystal's structure, and relaxing or resizing it with learned potentials"}, "values": {"mean_charges_e": {"Ru": -4.87, "Al": 1.5}, "charges_of_unlike_sites_e": {"Ru1": -5.14, "Ru2": -4.61, "Al1": 1.65, "Al2": 1.78, "Al3": 1.19, "Al4": 1.34, "Al5": 1.61, "Al6": 1.42, "Al7": 1.6}, "mean_basin_volumes_Å3": {"Ru": 36.1, "Al": 8.7}}, "ground_state": {"method": "r²SCAN", "program": "our DFT code", "energy_above_hull_meV_per_atom": 0, "magnetic_order": "none"}, "run_times": {"this_property": ["Our DFT code, r²SCAN single point with Bader charges (17 atoms, 384 k-points): 28 s on 16 vCPUs (AMD EPYC)."]}}